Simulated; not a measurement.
{"series": "Reactions of BH2CH3 in the gas: exchange at B–CH3", "what_changes": "the other molecule", "about": "These values are gathered from the members' own records, and the series may have further members that aren't given here. A pair of members is compared in the methods that have both. The methods disagree on it if two put it in opposite orders, each by more than any stated margin, and it's otherwise too close to tell if one is within that margin. Signs are counted likewise. A percentage is null where the mean size is within the margin. Agreement between methods doesn't show that they're right.", "quantities": [{"quantity": "the reaction's enthalpy at 298 K, in kJ/mol", "methods_and_checks": ["Single points in def2-TZVPD in PySCF, on ωB97X-D3(BJ) structures (or in a few cases ωB97X-V's) that the learned potential OrbMol-v2 proposed, with harmonic thermal terms. Each is one reaction of free molecules in the gas, which was listed by rule, and the pair may react faster in another way. Against measurements on small molecules, ωB97M-V missed three of our five marks. Its reaction enthalpies are off by 7 kJ/mol on average (8%) in 27 cases with no transition metal, which passed, and by 20 (24%) in 14 with one, which missed. Its 16 rates of abstraction are off threefold on average, which passed. Its 12 other rates are off twentyfold, and their changes between like cases by 106%, which missed. The worst are its only two of transition metals: Ti(NMe2)4 with NH3 is ten million times too slow, for no known reason, and Fe(CO)4 with H2, which changes spin, 20,000 times too fast. Its 20 activation energies are off by 7 kJ/mol (42%), which missed. In that order CCSD(T), which lacks that Ti case, is off by 6%, 16%, elevenfold, eightfold and 21%. Four more cases have no calculated rate. Nearly all the rates are of silanes and germanes, and none is of Mo, W, Ru, Rh or Ir, nor of an exchange between centres, a silylation, an addition to an oxo or a transfer of O."], "members": [{"member": "BH2CH3 + H2 → BH3 + CH4", "ωB97M-V": -1.2, "PW6B95-D3(BJ)": -1.5, "PBE0-D3(BJ)": 0.8, "r²SCAN-D4": 3.2}, {"member": "BH2CH3 + SiH4 → BH3 + SiH3CH3", "ωB97M-V": 15.4, "PW6B95-D3(BJ)": 17.1, "PBE0-D3(BJ)": 17.6, "r²SCAN-D4": 18.1}], "agreement": {"margin": 4.0, "all methods": {"on_each_member's_sign": {"agree": 1, "disagree": 0, "too_close_to_tell": 1}, "on_each_pair's_order": {"agree": 1, "disagree": 0}}, "PW6B95-D3(BJ) against ωB97M-V": {"on_each_member's_sign": {"agree": 1, "disagree": 0, "too_close_to_tell": 1}, "on_each_pair's_order": {"agree": 1, "disagree": 0}, "mean_difference": 0.7, "mean_absolute_difference_as_percent_of_the_mean_size": 12.0, "mean_absolute_difference_in_changes_between_members_as_percent_of_their_mean_size": 12.0}, "PBE0-D3(BJ) against ωB97M-V": {"on_each_member's_sign": {"agree": 1, "disagree": 0, "too_close_to_tell": 1}, "on_each_pair's_order": {"agree": 1, "disagree": 0}, "mean_difference": 2.1, "mean_absolute_difference_as_percent_of_the_mean_size": 25.3, "mean_absolute_difference_in_changes_between_members_as_percent_of_their_mean_size": 1.2}, "r²SCAN-D4 against ωB97M-V": {"on_each_member's_sign": {"agree": 1, "disagree": 0, "too_close_to_tell": 1}, "on_each_pair's_order": {"agree": 1, "disagree": 0}, "mean_difference": 3.55, "mean_absolute_difference_as_percent_of_the_mean_size": 42.8, "mean_absolute_difference_in_changes_between_members_as_percent_of_their_mean_size": 10.2}}}, {"quantity": "the enthalpy of the fastest path's highest saddle over the free reactants at 298 K, in kJ/mol", "methods_and_checks": ["Single points in def2-TZVPD in PySCF, on ωB97X-D3(BJ) structures (or in a few cases ωB97X-V's) that the learned potential OrbMol-v2 proposed, with harmonic thermal terms. Each is one reaction of free molecules in the gas, which was listed by rule, and the pair may react faster in another way. Against measurements on small molecules, ωB97M-V missed three of our five marks. Its reaction enthalpies are off by 7 kJ/mol on average (8%) in 27 cases with no transition metal, which passed, and by 20 (24%) in 14 with one, which missed. Its 16 rates of abstraction are off threefold on average, which passed. Its 12 other rates are off twentyfold, and their changes between like cases by 106%, which missed. The worst are its only two of transition metals: Ti(NMe2)4 with NH3 is ten million times too slow, for no known reason, and Fe(CO)4 with H2, which changes spin, 20,000 times too fast. Its 20 activation energies are off by 7 kJ/mol (42%), which missed. In that order CCSD(T), which lacks that Ti case, is off by 6%, 16%, elevenfold, eightfold and 21%. Four more cases have no calculated rate. Nearly all the rates are of silanes and germanes, and none is of Mo, W, Ru, Rh or Ir, nor of an exchange between centres, a silylation, an addition to an oxo or a transfer of O."], "members": [{"member": "BH2CH3 + H2 → BH3 + CH4", "ωB97M-V": 74.3, "PW6B95-D3(BJ)": 66.0, "PBE0-D3(BJ)": 51.4, "r²SCAN-D4": 55.3}, {"member": "BH2CH3 + SiH4 → BH3 + SiH3CH3", "ωB97M-V": 69.2, "PW6B95-D3(BJ)": 60.2, "PBE0-D3(BJ)": 52.4, "r²SCAN-D4": 58.4}], "agreement": {"margin": 4.0, "all methods": {"on_each_member's_sign": {"agree": 2, "disagree": 0}, "on_each_pair's_order": {"agree": 0, "disagree": 0, "too_close_to_tell": 1}}, "PW6B95-D3(BJ) against ωB97M-V": {"on_each_member's_sign": {"agree": 2, "disagree": 0}, "on_each_pair's_order": {"agree": 1, "disagree": 0}, "mean_difference": -8.65, "mean_absolute_difference_as_percent_of_the_mean_size": 12.1, "mean_absolute_difference_in_changes_between_members_as_percent_of_their_mean_size": 13.7}, "PBE0-D3(BJ) against ωB97M-V": {"on_each_member's_sign": {"agree": 2, "disagree": 0}, "on_each_pair's_order": {"agree": 0, "disagree": 0, "too_close_to_tell": 1}, "mean_difference": -19.9, "mean_absolute_difference_as_percent_of_the_mean_size": 27.7, "mean_absolute_difference_in_changes_between_members_as_percent_of_their_mean_size": 119.6}, "r²SCAN-D4 against ωB97M-V": {"on_each_member's_sign": {"agree": 2, "disagree": 0}, "on_each_pair's_order": {"agree": 0, "disagree": 0, "too_close_to_tell": 1}, "mean_difference": -14.9, "mean_absolute_difference_as_percent_of_the_mean_size": 20.8, "mean_absolute_difference_in_changes_between_members_as_percent_of_their_mean_size": 160.8}}}]}